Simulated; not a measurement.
{"property": "nucleation of a metal on a surface: a small cluster, flat against heaped", "metal": "Cu", "atoms": 5, "substrate": "α-cristobalite SiO₂(101) with 2.4 OSiMe₃ and 2.4 OH per nm²", "series": ["Cu clusters on α-cristobalite SiO₂(101) with 2.4 OSiMe₃ and 2.4 OH per nm², by the number of atoms", "Clusters of 5 atoms on α-cristobalite SiO₂(101) with 2.4 OSiMe₃ and 2.4 OH per nm², by the metal", "Clusters of 5 Cu atoms, by the substrate"], "slab": "The slab was cut from the bulk crystal, with two sheets of tetrahedra. Its lowest layers are held at the bulk's places, and their cut bonds are capped with H. Its top was annealed with the learned potential PET-MAD-S 1.6, and r²SCAN+rVV10 then chose among several forms. SiMe₃ took the place of H in half of the silanols. Its cell has 160 atoms. The groups are crowded, and this is one of several ways to place them.", "method": "Plane-wave PAW DFT, with a dipole correction, a 2×2 k-mesh and 0.03 eV of Gaussian smearing, from which the energies are extrapolated to none. r²SCAN+rVV10 (cutoff 570 eV) chose the structures. PBEsol (510 eV) and rev-vdW-DF2 (510 eV) relaxed those again wherever they give a value, with no wider search. All are on r²SCAN+rVV10's lattice. In the DFT code each final energy had a search for lower electronic states with collinear spins, which doesn't try every magnetic order. There is no spin–orbit, zero-point or thermal term, and no vibrations were calculated. The free atom is in each method's lowest state, which needn't be the real atom's.", "search": "The learned potentials PET-MAD-S v1.6.0 and PET-OMat-S v1.0.0 (with D3) and a third one relaxed 550 random, grown and altered starts, some of them as deep as the lone adatom, and any that split or came within 4.3 Å of its periodic image was dropped. r²SCAN+rVV10 at 450 eV on a 1×1 k-mesh shifted off Γ began to relax 27 of their low structures, and went on with 9, of which 4 had the full settings. A potential also chose some of the relaxations' steps, but every structure here ends on DFT's own forces (at most 0.06 eV/Å, or 0.08 in the other relaxed methods).", "definitions": "A cluster is heaped if an atom sits on top of others, or stands over 1.2 Å above one and clearly further from the slab, so an upright one counts. Any other is called flat, and can be tilted, puckered or even three-dimensional. Either may be a saddle. One under which a bond of the slab has parted counts apart, as reacted. Reactions, alloying and defects weren't searched for. But for their difference, the energies are of the lower of flat and heaped, and a positive binding is a gain.", "known_errors": "This method missed our own marks against measurements. In r²SCAN+rVV10, dimers' binding on metals had a median error of 47% (0.09 eV; always guessing the measured median gives 34%), too strong in 6 of 14, with the right sign in 10 of 11 changes over 0.1 eV. Lone atoms' binding, nearly all on metals, had a median error of 26% (0.53 eV; always guessing the measured median gives 15%), too strong in 21 of 26, with the right sign in 48 of 62 changes over 0.1 eV. Whether the flat cluster of six is the lower gave the observed wetting in 50 of 59 pairs, and wrongly said 'wets' in 9 and 'does not wet' in 0, while guessing that metals alone are wetted gets 50. No nitride, silica or passivated face was among these. A search of twice the effort from another seed, on 25 random pairs of this sort, ended over 0.1 eV lower for 8 of 129 structures and as much higher for 1 (by at most 1.2 eV, or 11% of that one's binding against free atoms). It found 6 forms that the first hadn't, and missed 3. With a denser mesh (and a metal one layer thicker) or a wider sheet, the binding per atom of 12 clusters of four against free atoms moved by at most 0.09 eV (2%). Heaped less flat moved by at most 0.11 eV (10% of its mean size), but for one case whose new search missed the lowest heap, by 2.0 eV.", "doubts": ["Some of these results are doubtful; see the notes after them."], "note": "Its flat form's atoms differ in height by 1.4 Å, so that form isn't a level layer.", "energies_eV": {"heaped less flat, for the whole cluster (positive if flat is lower)": {"r²SCAN+rVV10": -0.42, "PBEsol": -0.68}, "binding per atom, against lone adatoms": {"r²SCAN+rVV10": 1.54, "PBEsol": 1.69, "rev-vdW-DF2": 1.46}, "binding of the last atom, against a lone adatom": {"r²SCAN+rVV10": 1.77, "PBEsol": 1.93, "rev-vdW-DF2": 1.57}, "energy per atom over the bulk metal": {"r²SCAN+rVV10": 1.88, "PBEsol": 1.82, "rev-vdW-DF2": 1.68}, "binding per atom, against free atoms": {"r²SCAN+rVV10": 2.26, "PBEsol": 2.26, "rev-vdW-DF2": 1.92}, "binding against two clusters, of 3 and 2 atoms": {"r²SCAN+rVV10": 1.48, "PBEsol": 1.65, "rev-vdW-DF2": 1.37}}, "agreement_on_the_sign": {"heaped less flat, for the whole cluster (positive if flat is lower)": "all 2 methods agree", "binding per atom, against lone adatoms": "all 3 methods agree"}, "changes_of_form": ["In rev-vdW-DF2 the flat cluster became heaped."], "structures_in_r²SCAN+rVV10": {"surface_cell_ang": [[12.86, 0.0], [-2.05, 12.69]], "flat": {"shape": "three-dimensional", "raised_atoms": 0, "distances_between_neighbours_ang": [2.3, 2.3, 2.3, 2.31, 2.32, 2.37, 2.43], "each_atom's_nearest_in_the_slab_ang": ["O 2.06", "O 2.31, H 2.48", "H 2.27", "O 2.03", "H 2.04, H 2.35, C 2.78"], "heights_over_the_clean_slab's_highest_atom_but_H_ang": [-2.09, -2.31, -0.91, -1.71, -1.09], "largest_move_of_a_slab_atom_but_H_ang": 2.73, "bader_charge_e": 0.18, "atoms'_Hirshfeld_moments_muB": [0.1, 0.2, 0.2, 0.1, 0.1], "moment_of_the_cell_muB": 1.0, "highest_filled_and_lowest_empty_level_on_the_mesh_from_the_vacuum_eV": [-2.92, -2.34], "binding_within_the_cluster_lifted_off_and_frozen_eV": 9.18, "binding_of_that_frozen_cluster_to_the_slab_eV": 1.68, "distance_to_its_periodic_image_ang": 8.8, "atoms_from_its_middle_ang": ["Cu 1.48 -0.85 -0.47", "Cu -0.91 -1.21 -0.69", "Cu -0.06 0.41 0.71", "Cu 1.84 1.41 -0.09", "Cu -2.34 0.23 0.53"], "nearest_slab_atoms_ang": ["O 3.15 2.64 -1.06", "H -4.37 0.28 0.24", "O 3.01 -1.63 -1.59", "H -1.08 1.48 -1.01", "O -1.16 -2.41 -2.64", "H 0.23 3.09 0.32", "H -2.88 -2.01 1.19", "H -0.08 -3.45 -0.02", "H 3.90 -1.42 -1.25", "H -4.51 -0.45 1.87", "H 3.62 1.71 1.84", "C -5.07 0.02 1.06", "H 1.60 4.19 0.02", "H 4.26 0.04 0.54", "C 0.69 4.05 0.61", "O 0.03 -0.11 -3.31", "C 3.85 2.78 1.76", "O -0.87 2.00 -1.82", "Si 4.29 3.33 0.03", "Si -0.12 -1.68 -3.66", "H 4.14 -1.67 0.97", "H 3.00 3.33 2.16", "H 0.96 3.98 1.66", "Si 3.07 3.00 -2.66", "Si 2.89 -2.03 -3.18", "Si -2.46 -3.41 -2.65", "H -5.47 0.97 1.43", "O -2.85 -3.89 -1.16", "C -0.49 -4.44 0.24", "O 1.35 -2.36 -3.50"]}, "heaped": {"shape": "three-dimensional", "raised_atoms": 2, "distances_between_neighbours_ang": [2.27, 2.36, 2.36, 2.37, 2.38, 2.39, 2.41, 2.42, 2.42], "each_atom's_nearest_in_the_slab_ang": ["H 3.24", "H 2.92, H 3.08, H 3.20, H 3.29", "H 1.87, H 1.90, C 2.25", "H 1.87, C 2.25", "O 2.13"], "heights_over_the_clean_slab's_highest_atom_but_H_ang": [1.44, 0.59, -0.6, -0.6, -1.83], "largest_move_of_a_slab_atom_but_H_ang": 0.89, "bader_charge_e": 0.08, "atoms'_Hirshfeld_moments_muB": [0.1, 0.4, 0.1, 0.1, 0.1], "moment_of_the_cell_muB": 1.0, "highest_filled_and_lowest_empty_level_on_the_mesh_from_the_vacuum_eV": [-3.54, -2.84], "binding_within_the_cluster_lifted_off_and_frozen_eV": 9.19, "binding_of_that_frozen_cluster_to_the_slab_eV": 2.09, "distance_to_its_periodic_image_ang": 10.9, "atoms_from_its_middle_ang": ["Cu 0.71 -0.84 1.64", "Cu -0.70 0.86 0.79", "Cu -0.52 -1.16 -0.40", "Cu 1.25 0.26 -0.40", "Cu -0.75 0.88 -1.63"], "nearest_slab_atoms_ang": ["H 2.88 -0.21 -1.19", "H -1.34 -2.62 -1.25", "H -2.03 -2.01 0.37", "O -1.84 2.05 -3.03", "H 3.17 1.10 0.07", "C -2.04 -2.82 -0.40", "C 3.38 0.75 -0.95", "H 1.02 -0.67 -2.59", "H 3.10 1.50 -1.69", "H -2.25 2.86 -2.70", "H 1.52 2.76 0.65", "H -1.71 -3.73 0.09", "H -1.56 3.56 -0.88", "H -3.36 -0.57 -2.02", "O 1.79 -0.94 -3.13", "H 0.14 3.77 0.26", "O -1.13 0.26 -4.68", "Si -1.96 1.63 -4.62"]}}, "lone_adatom": {"binding_against_the_free_atom_eV": {"r²SCAN+rVV10": 0.72, "PBEsol": 0.57, "rev-vdW-DF2": 0.46}, "in_r²SCAN+rVV10": {"each_atom's_nearest_in_the_slab_ang": ["O 2.06, H 2.36"], "heights_over_the_clean_slab's_highest_atom_but_H_ang": [-2.12], "largest_move_of_a_slab_atom_but_H_ang": 0.41, "bader_charge_e": 0.11, "atoms'_Hirshfeld_moments_muB": [0.6], "moment_of_the_cell_muB": 1.0, "highest_filled_and_lowest_empty_level_on_the_mesh_from_the_vacuum_eV": [-3.82, -2.35]}}, "free_atom's_unpaired_electrons": {"r²SCAN+rVV10": 1.0, "PBEsol": 1.0, "rev-vdW-DF2": 1.0, "HSE06+D3(BJ)": 1.0}, "bulk_metal_cohesive_energy_eV": {"r²SCAN+rVV10": 4.14, "PBEsol": 4.08, "rev-vdW-DF2": 3.6}, "clean_slab_in_r²SCAN+rVV10": {"band_edges_from_the_vacuum_on_a_2x2_mesh_through_Gamma_eV": [-6.86, -0.93]}, "other_runs": "Those of the lone adatom, the clean slab and the other references are in this pair's record of two atoms, and each smaller cluster's in its own.", "notes_on_the_results": {"doubts": ["The lone adatom lies 2.1 Å below the slab's highest atom but H, and so in the surface or a hollow of it.", "Under the flat cluster of 4, a slab atom over 4.5 Å away moved by 0.5 Å, so its energy may include a change of the surface itself.", "An atom of the flat cluster of 4 lies 2.0 Å below the slab's highest atom but H, and so in the surface or a hollow of it.", "Under the heaped cluster of 4, a slab atom over 4.5 Å away moved by 0.5 Å, so its energy may include a change of the surface itself.", "An atom of the heaped cluster of 4 lies 2.0 Å below the slab's highest atom but H, and so in the surface or a hollow of it.", "Under the flat cluster, a slab atom over 4.5 Å away moved by 2.2 Å, so its energy may include a change of the surface itself.", "An atom of the flat cluster lies 2.3 Å below the slab's highest atom but H, and so in the surface or a hollow of it.", "Under the heaped cluster, a slab atom over 4.5 Å away moved by 0.9 Å, so its energy may include a change of the surface itself.", "An atom of the heaped cluster lies 1.8 Å below the slab's highest atom but H, and so in the surface or a hollow of it.", "In r²SCAN+rVV10 the lone adatom has sunk into the surface, while 4 of the 5 atoms of the cluster that the energies use lie over 1.5 Å higher. So its bindings against lone adatoms include the cost of bringing those up, and don't say how atoms bind when they meet on top of the surface.", "With 3 and 4 Cu a reacted structure lies lower in r²SCAN+rVV10, so the intact ones that the energies use are only metastable."]}, "run_times": ["relaxations with a learned potential, and not DFT, 5 runs (165 atoms): 1 to 33 s each on one shared H100.", "search for a cluster's structures on the learned potential PET-MAD-S v1.6.0 (165 atoms): 1,349 s on 8 vCPUs (Intel Xeon).", "search for a cluster's structures on the learned potential PET-OMat-S v1.0.0 (165 atoms): 1,115 s on 8 vCPUs (Intel Xeon).", "r²SCAN+rVV10 points of a first look at a cluster, in the DFT code, 6 runs (165 atoms): 113 to 317 s each on 8 vCPUs (AMD EPYC, Intel Xeon).", "r²SCAN+rVV10 points of a first look at a cluster (first steps chosen on PET-MAD-S v1.6.0, corrected to them), in the DFT code, 13 runs (165 atoms): 155 to 534 s each on 8 vCPUs (AMD EPYC, AMD EPYC 9755, Intel Xeon).", "r²SCAN+rVV10 points of a first look at a cluster (first steps chosen on PET-OMat-S v1.0.0, corrected to them), in the DFT code, 8 runs (165 atoms): 190 to 455 s each on 8 vCPUs (AMD EPYC, Intel Xeon).", "r²SCAN+rVV10 points that relax a cluster (first steps chosen on PET-MAD-S v1.6.0, corrected to them), in the DFT code, 4 runs (165 atoms): 512 to 1,586 s each on 8 vCPUs (AMD EPYC, AMD EPYC 9755, Intel Xeon).", "r²SCAN+rVV10 points that relax a cluster, in the DFT code, 3 runs (165 atoms): 167 to 480 s each on 8 vCPUs (AMD EPYC, Intel Xeon).", "r²SCAN+rVV10 points that relax a cluster (first steps chosen on PET-OMat-S v1.0.0, corrected to them), in the DFT code, 2 runs (165 atoms): 669 to 739 s each on 8 vCPUs (AMD EPYC, Intel Xeon).", "r²SCAN+rVV10 points that relax a cluster, with the search for lower states, in the DFT code, 2 runs (165 atoms): 645 to 950 s each on 16 vCPUs (AMD EPYC, Intel Xeon).", "search for a cluster's structures at the lone adatom's depth, on the learned potential PET-MAD-S v1.6.0 (165 atoms): 709 s on 16 vCPUs (AMD EPYC).", "search for a cluster's structures at the lone adatom's depth, on the learned potential PET-OMat-S v1.0.0 (165 atoms): 370 s on 16 vCPUs (Intel Xeon).", "r²SCAN+rVV10 points that relax a cluster, with the search for lower states (first steps chosen on PET-MAD-S v1.6.0, corrected to them), in the DFT code (165 atoms): 906 s on 16 vCPUs (Intel Xeon).", "r²SCAN+rVV10 points that relax a cluster, with the search for lower states (first steps chosen on PET-OMat-S v1.0.0, corrected to them), in the DFT code (165 atoms): 1,149 s on 16 vCPUs (AMD EPYC).", "PBEsol points that relax a cluster, with the search for lower states (first steps chosen on PET-MAD-S v1.6.0, corrected to them), in the DFT code (165 atoms): 1,159 s on 16 vCPUs (Intel Xeon).", "rev-vdW-DF2 points that relax a cluster, with the search for lower states (first steps chosen on PET-MAD-S v1.6.0, corrected to them), in the DFT code (165 atoms): 941 s on 16 vCPUs (Intel Xeon).", "r²SCAN+rVV10 single points of a cluster lifted off its slab, with the search for lower states, in the DFT code, 2 runs (5 atoms): 99 to 160 s each on 8 vCPUs (AMD EPYC, AMD EPYC 9755).", "PBEsol points that relax a cluster, with the search for lower states, in the DFT code (165 atoms): 656 s on 16 vCPUs (AMD EPYC).", "rev-vdW-DF2 points that relax a cluster, with the search for lower states, in the DFT code (165 atoms): 518 s on 16 vCPUs (Intel Xeon)."]}